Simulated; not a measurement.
{"interface": "coincidence interface of Ru(0001) with Ti-terminated TiN(111)", "series": ["Clean interfaces of Ru(0001) with liners and caps", "Clean interfaces of conductors with Ti-terminated TiN(111)"], "method": "Plane-wave PAW r²SCAN in our DFT code, at 0 K, with a smooth cutoff centred on 510 eV. The cell is a superlattice of 187 atoms and 101 Å², with no vacuum. The wire, Ru, has its own lattice, and its partner is strained to fit. The atoms and the period were relaxed with 3×3 k-points in the plane and 0.25 eV of Gaussian smearing. The works are from single points with 4×4 k-points and 0.2 eV, extrapolated to no smearing, each with a search for lower electronic states, magnetic ones included. The superlattice's k-points are staggered along z on purpose, for which our DFT code can warn of an asymmetric mesh. A parted cell has 13 Å of vacuum and a dipole correction, and was shaken and relaxed, with the atoms at the superlattice's second interface held. No reconstruction of a bare face was searched for. r²SCAN+rVV10, PBEsol and RPBE are single points on those structures, scaled to their own volumes of Ru.", "search": "The learned potentials PET-MAD-XS and PET-MAD proposed forms of a slab, in two independent searches. They made 58 relaxations and 96 short anneals, over translations of one crystal and over the number of Ru atoms at the interface. DFT's low forms then had 8 anneals of 20 ps on another learned potential. The orientation and the partner's termination were chosen, and not searched. The interface was kept sharp, so mixing and reaction weren't tried. r²SCAN relaxed 9 of the forms. The lowest (on the finer mesh, where several were close), or a more symmetric one within 0.03 eV of it, was closed into the superlattice, whose second interface is as cut. That was relaxed again when shaken, and with the potential's likeliest vacancies and extra Ru atoms. Nothing there was over 0.05 eV lower.", "known_errors": "On the same structures of nine interfaces with small repeats and no magnetic metal, two of them with compound wires, VASP's r²SCAN (with rVV10 for one), on other k-points, gave works of separation within 0.05 J/m², and within 1.4%, of our DFT code's. In 12 interfaces with elemental wires that were drawn at random, and in five on SiO2, further anneals of twice the length, from another seed, found no form over 0.05 eV lower. No conductor's thickness was tested. A real liner is often amorphous, off its formula, oxidised or mixed with the wire, and a small cell has no widely spaced misfit dislocations.", "lab_check": "This sort missed its lab check, of works of adhesion. Differences between pairs were off by 1.35 J/m², or 143% of their measured size. Ours was the weakest of the one to three interfaces that we calculated for a pair. Those are at 0 K, and their bare faces can be far more reactive than real ones, while most measurements were made hot.", "works": {"about": "The work of adhesion parts the two materials, and leaves a perfect face of Ru. It's also the work of separation. The last work parts the wire itself, and leaves its 16 nearest atoms in the cell on the partner, in the nearest minimum.", "work_of_adhesion_J_m2": {"r²SCAN": 5.19, "r²SCAN+rVV10": 5.83, "PBEsol": 5.34, "RPBE": 4.44}, "work_of_parting_within_the_wire_J_m2": {"r²SCAN": 4.95, "r²SCAN+rVV10": 5.74, "PBEsol": 5.46, "RPBE": 4.19}, "weaker_cut_by_the_works_of_separation_and_of_parting": {"within the wire": ["r²SCAN", "r²SCAN+rVV10", "RPBE"], "between the materials": ["PBEsol"]}}, "r²SCAN": {"surface_cells_of_wire_and_partner": [16, 13], "angle_between_their_shortest_lattice_vectors_deg": 13.9, "wire_strain_percent": 0, "partner_principal_strains_percent": [0.3, 0.3], "wire_thickness_A": 12.9, "partner_thickness_A": 9.5, "wire_atoms_in_a_full_layer": 16, "wire_atoms_added_at_the_interface": 0, "wires_outer_layers": [{"atoms": 16, "spacing_from_the_partners_first_layer_A": 2.24}], "pairs_across_the_interface": {"Ru-N": {"shortest_A": 3.45}, "Ru-Ti": {"shortest_A": 2.41, "within_3.67_A": {"pairs_per_nm2": 53.3, "mean_A": 2.99}}}, "layers": {"the wire's first layer": {"Ru": {"atoms": 16, "bader_charge_e": -0.47, "range_of_heights_A": 0.13}}, "the partner's first layer": {"Ti": {"atoms": 13, "bader_charge_e": 1.51, "range_of_heights_A": 0.05}}, "the wire's middle": {"Ru": {"atoms": 32, "bader_charge_e": 0.0}}, "the partner's middle": {"N": {"atoms": 13, "bader_charge_e": -1.81}, "Ti": {"atoms": 26, "bader_charge_e": 1.83}}}, "work_functions_of_the_bare_faces_eV": {"wire": 5.01, "partner, as strained": 4.53}, "sum_of_the_sizes_of_the_atoms_moments_muB": {"joined": 0.0, "parted between the materials": 11.4, "parted within the wire": 3.4}, "with_more_or_fewer_of_the_wires_atoms": {"about": "These are on the relaxations' mesh, with atoms taken from or given to bulk Ru. The search's slabs have only about 8 Å of the wire, with a free face, and could slide and rebuild. The defects began in the wire's first two layers, and were relaxed with the period and the second interface held, so the two can differ.", "lowest_formation_energy_found_in_the_superlattice_eV": {"vacancy": 1.7, "extra atom": 4.43}, "lowest_slab_found_by_atoms_added_eV": {"-1": 1.33, "0": 0.0, "+1": 4.31}}}, "structure": {"about": "The superlattice's repeat, relaxed in r²SCAN, in Å. The interface is at z = 11.18, with the wire below it, and x is the wire's [2-1-10].", "cell": [[10.817, 0.0, 0.0], [-5.409, 9.368, 0.0], [5.409, -3.123, 22.366]], "atoms": ["Ru 1.241 7.454 1.505", "Ru 8.011 5.105 1.524", "Ru 6.638 2.766 1.524", "Ru 5.299 5.124 1.524", "Ru -1.458 7.428 1.532", "Ru 2.613 5.131 1.532", "Ru 7.976 0.436 1.532", "Ru -0.083 5.106 1.534", "Ru 5.278 0.406 1.534", "Ru 3.936 7.482 1.534", "Ru 9.357 2.781 1.551", "Ru 6.638 7.452 1.551", "Ru 3.953 2.761 1.551", "Ru 10.683 0.445 1.586", "Ru 2.590 0.400 1.586", "Ru 1.266 2.781 1.586", "Ru 6.649 4.332 3.644", "Ru 7.995 1.993 3.646", "Ru -2.816 6.666 3.646", "Ru 3.951 4.335 3.646", "Ru 5.286 6.674 3.647", "Ru -1.458 4.341 3.647", "Ru -0.103 6.672 3.647", "Ru 6.644 -0.359 3.647", "Ru 5.303 1.979 3.647", "Ru 2.590 6.681 3.647", "Ru 9.332 -0.349 3.654", "Ru 3.953 -0.373 3.654", "Ru 1.254 4.349 3.654", "Ru 1.231 -0.362 3.673", "Ru -0.115 2.002 3.673", "Ru 2.606 1.986 3.673", "Ru 10.693 0.432 5.798", "Ru 2.596 0.415 5.798", "Ru 1.250 2.780 5.798", "Ru 9.345 2.791 5.816", "Ru 6.635 7.437 5.816", "Ru 3.967 2.767 5.816", "Ru 7.996 0.438 5.824", "Ru 6.655 2.776 5.824", "Ru 5.300 5.105 5.824", "Ru 7.993 5.114 5.824", "Ru -1.470 7.444 5.824", "Ru 2.604 5.112 5.824", "Ru 3.939 7.451 5.825", "Ru -0.112 5.119 5.825", "Ru 5.303 0.425 5.825", "Ru 1.241 7.454 5.826", "Ru 12.032 -0.364 7.884", "Ru 10.709 2.018 7.884", "Ru 2.615 1.973 7.884", "Ru 9.346 -0.344 7.919", "Ru 3.941 -0.363 7.919", "Ru 1.252 4.334 7.919", "Ru 8.021 2.011 7.937", "Ru 7.973 6.679 7.937", "Ru 3.954 4.304 7.937", "Ru 5.277 6.655 7.938", "Ru 9.348 4.358 7.938", "Ru 5.323 1.981 7.938", "Ru -0.121 6.681 7.947", "Ru 6.660 -0.348 7.947", "Ru 2.591 6.662 7.947", "Ru 6.649 4.332 7.966", "Ru 10.685 0.493 9.972", "Ru 2.547 0.378 9.972", "Ru 1.307 2.756 9.972", "Ru 1.241 7.454 10.067", "Ru 9.434 2.850 10.074", "Ru 6.540 7.484 10.074", "Ru 3.974 2.660 10.074", "Ru 3.883 7.496 10.075", "Ru -0.044 5.145 10.075", "Ru 5.292 0.353 10.075", "Ru 8.022 0.447 10.082", "Ru -1.491 7.463 10.082", "Ru 2.599 5.085 10.082", "Ru 6.696 2.773 10.100", "Ru 5.276 5.070 10.100", "Ru 7.975 5.151 10.100", "Ti 9.516 5.050 12.285", "Ti 4.594 6.455 12.285", "Ti 5.838 1.490 12.285", "Ti 7.526 7.195 12.294", "Ti 3.731 3.660 12.294", "Ti 8.690 2.140 12.294", "Ti 6.649 4.332 12.301", "Ti 0.723 2.923 12.308", "Ti 2.984 0.800 12.308", "Ti 10.832 -0.097 12.308", "Ti 5.016 -1.429 12.333", "Ti 1.637 5.798 12.333", "Ti 7.886 -0.742 12.333", "N 2.460 2.447 13.438", "N 12.521 -0.466 13.438", "N 10.376 1.646 13.438", "N 5.386 3.154 13.466", "N 6.261 6.015 13.466", "N 8.301 3.826 13.466", "N 0.390 4.582 13.479", "N 9.561 -1.214 13.479", "N 4.588 0.259 13.479", "N -1.642 6.728 13.490", "N 3.310 5.321 13.490", "N 7.462 0.945 13.490", "N 1.241 7.454 13.513", "Ti 12.058 1.209 14.637", "Ti 2.069 4.095 14.668", "Ti 3.326 -0.952 14.668", "Ti 9.144 0.483 14.668", "Ti 9.970 3.361 14.673", "Ti 4.148 1.941 14.673", "Ti 11.238 -1.675 14.673", "Ti 7.914 5.524 14.679", "Ti 4.984 4.831 14.679", "Ti 7.049 2.640 14.679", "Ti 0.000 6.245 14.684", "Ti 2.908 6.985 14.684", "Ti 6.222 -0.235 14.684", "N 11.639 2.887 15.899", "N 2.904 0.733 15.899", "N 10.814 0.006 15.899", "N 3.735 3.623 15.912", "N 12.901 -2.158 15.912", "N 8.720 2.162 15.912", "N 6.649 4.332 15.918", "N 9.564 5.040 15.924", "N 4.578 6.501 15.924", "N 5.806 1.453 15.924", "N 1.660 5.776 15.937", "N 4.986 -1.438 15.937", "N 7.893 -0.711 15.937", "Ti 10.391 1.678 17.152", "Ti 12.485 -0.470 17.152", "Ti 2.481 2.418 17.152", "Ti 8.314 3.832 17.158", "Ti 5.385 3.140 17.158", "Ti 6.249 6.023 17.158", "Ti 3.328 5.302 17.163", "Ti 9.150 6.722 17.163", "Ti 7.469 0.971 17.163", "Ti 0.412 4.568 17.168", "Ti 4.564 0.247 17.168", "Ti 9.563 -1.188 17.168", "Ti 6.649 -1.914 17.199", "N 12.058 1.209 18.323", "N 9.988 3.342 18.346", "N 4.123 1.935 18.346", "N 11.245 -1.650 18.346", "N 2.091 4.081 18.357", "N 14.120 -0.964 18.357", "N 9.146 0.509 18.357", "N 4.997 4.837 18.370", "N 7.038 2.648 18.370", "N 7.913 5.509 18.370", "N 0.021 6.216 18.398", "N 6.186 -0.238 18.398", "N 8.332 -2.351 18.398", "Ti 10.822 0.037 19.503", "Ti 11.661 2.865 19.503", "Ti 2.873 0.724 19.503", "Ti 4.906 -1.505 19.528", "Ti 1.758 5.740 19.528", "Ti 7.875 -0.608 19.528", "Ti 6.649 4.332 19.535", "Ti 9.567 5.004 19.542", "Ti 5.772 1.468 19.542", "Ti 4.608 6.523 19.542", "Ti 8.705 2.208 19.551", "Ti 12.869 -2.195 19.551", "Ti 3.782 3.613 19.551", "Ru 5.323 3.512 21.736", "Ru 6.603 5.890 21.736", "Ru 8.022 3.593 21.736", "Ru 3.972 1.200 21.754", "Ru 10.685 -1.152 21.754", "Ru 10.700 3.578 21.754", "Ru 2.526 3.518 21.762", "Ru 3.865 5.813 21.762", "Ru 6.758 1.179 21.762", "Ru 9.415 1.167 21.762", "Ru 9.325 6.002 21.762", "Ru 13.416 -1.059 21.762", "Ru 12.058 1.209 21.770", "Ru 1.175 5.907 21.864", "Ru 5.342 -1.083 21.864", "Ru 8.022 -1.197 21.864"]}, "run_times": ["search for the interface's forms with the learned potentials PET-MAD-XS and PET-MAD, 2 runs (155 atoms): 956 to 978 s each on 16 vCPUs (AMD EPYC).", "r²SCAN relaxation of a bulk crystal, in our DFT code, 2 runs (2 to 8 atoms): 11 to 13 s each on 8 vCPUs (AMD EPYC).", "r²SCAN relaxation, in our DFT code, 19 runs (154 to 188 atoms): 14 to 57 s each on one H200.", "anneals by molecular dynamics, and relaxations with a learned potential, and not DFT, 2 runs (154 to 155 atoms): 238 to 239 s each on one shared H100.", "r²SCAN single point, in our DFT code, 7 runs (155 to 187 atoms): 13 to 742 s each on one H200.", "search for the second interface's translation with the learned potential PET-MAD (187 atoms): 34 s on 8 vCPUs (AMD EPYC).", "search for vacancies and extra atoms with the learned potential PET-MAD (187 atoms): 151 s on 16 vCPUs (AMD EPYC).", "r²SCAN relaxation, in our DFT code (186 atoms): 15 s on one H100.", "r²SCAN+rVV10 relaxation of a bulk crystal, in our DFT code (2 atoms): 11 s on 8 vCPUs (AMD EPYC).", "r²SCAN+rVV10 single point, in our DFT code, 3 runs (187 atoms): 71 to 267 s each on one H200.", "PBEsol relaxation of a bulk crystal, in our DFT code (2 atoms): 10 s on 8 vCPUs (AMD EPYC).", "PBEsol single point, in our DFT code, 3 runs (187 atoms): 40 to 82 s each on one H200.", "RPBE relaxation of a bulk crystal, in our DFT code (2 atoms): 13 s on 8 vCPUs (AMD EPYC).", "RPBE single point, in our DFT code, 3 runs (187 atoms): 44 to 88 s each on one H200."]}